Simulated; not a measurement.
{"material": "I-4 BAsO₄(100) on R-3m CaCN₂(01-12)", "family": "junctions of semiconductors and insulators", "design": {"substrate": "CaCN2", "film": "BAsO4", "fit": 1}, "method": "One abrupt interface between two stoichiometric slabs in vacuum, at 0 K, with the film strained to the substrate. Indices are on the axes of each space group's standard setting. Each crystal was relaxed beforehand in r²SCAN+rVV10 in VASP. The learned potential PET-MAD ranked its faces and endings, and with D3 chose the arrangement, and but for magnetic metals and some other magnets set the film's thinning and inner displacements and each slab's far face, which DFT holds as they are. r²SCAN+rVV10 in our DFT code (PAW, 480 eV, dipole correction) relaxed up to 6 Å on each side of the interface, and the same atoms of each slab alone, for up to three pairs of endings. The values are those of the pair with the highest work of separation less the cost of its two cuts, which is the potential's less what the bare slabs gain in DFT. Band edges are those of the unstrained bulk crystals in HSE06, plus any spin–orbit shift from r²SCAN in VASP, lined up by the atoms' potentials in each slab's middle, and followed to the interface along any field there.", "check_against_measurements": {"summary": "The valence offsets were compared with published measurements on 103 pairs, whatever face was measured, and the conduction offsets on 40, many of them derived from measured gaps. They were 0.91 and 0.93 eV off (root mean square). Half of the valence offsets were within 0.38 eV, but 19 missed by over 1 eV, and the worst by 3.9 eV. Sorted afterwards, those with a face that is said to be made neutral by a partly filled plane, or with a warning of a field, did no better than predicting no change, and those with a gap of over 6 eV were about 1.2 eV off. The work and the dipole are unchecked. About a fifth of the library was added after this comparison: most of its magnets, ordered alloys and semimetals, every crystal of over 24 atoms, and those with Pr, Nd or a noble gas.", "properties": {"valence offset": {"bar": "missed, with a mean error in a change of 0.92 eV, against a bar of 0.35 and 1.76 for predicting no change", "least_change_taken_as_resolved": "0.95 eV"}, "conduction offset": {"bar": "missed, with a mean error in a change of 0.70 eV, against a bar of 0.35 and 1.42 for predicting no change", "least_change_taken_as_resolved": "0.95 eV"}}}, "known_limit": "Our DFT code often warns that a k-mesh, which is shifted off Γ, lacks the crystal's symmetry. For 107 bulk crystals with that warning, the HSE06 gaps were within 0.1 eV of VASP's. Its effect on the slabs is untested.", "warnings": ["Nothing tests how far the two crystals would react in time, or whether this interface could be grown. Other faces, endings or oxygen contents can give very different values."], "caution": "Some of these results are doubtful; see the notes after them.", "substrate": {"formula": "CaCN2", "space_group": "R-3m", "lattice_lengths_A": [3.667, 3.667, 14.834], "face": "(01-12)", "cells_in_the_ending": 1, "outer_planes_before_relaxing": "N, CaC at 0.5 Å, N at 1.0 Å, N at 2.9 Å", "on_the_relaxed_bare_face": "each element's outermost atom lies at a depth of 0.0 Å for N, 0.4 Å for C and 0.4 Å for Ca", "hse06_gap_eV": 4.85, "r2scan_rvv10_gap_without_spin_orbit_coupling_eV": 3.92, "spin_orbit_coupling_included": false, "bare_ionisation_energy_eV": 5.4, "bare_electron_affinity_eV": 0.55}, "film": {"formula": "BAsO4", "space_group": "I-4", "lattice_lengths_A": [4.447, 4.447, 6.805], "face": "(100)", "cells_in_the_ending": 1, "outer_planes_before_relaxing": "O, O at 0.5 Å, BAs at 1.2 Å, O₂ at 2.1 Å (the cut goes through a plane of O₃, and leaves it partly filled, with O)", "on_the_relaxed_bare_face": "each element's outermost atom lies at a depth of 0.0 Å for O, 1.1 Å for As and 1.6 Å for B", "note": "The lattice lengths are the unstrained crystal's, and the bare levels the strained film's.", "hse06_gap_eV": 6.74, "r2scan_rvv10_gap_without_spin_orbit_coupling_eV": 5.36, "spin_orbit_coupling_included": true, "bare_ionisation_energy_eV": 11.24, "bare_electron_affinity_eV": 4.5}, "fit": "2 cells of BAsO₄(100) on 3 of CaCN₂(01-12), with [001] along [20-2-1], in 59.2 Å² and 192 atoms; the film is strained by +2.6% and −4.8% in the plane and +2.6% along its normal", "values": {"valence_offset_eV": -4.12, "conduction_offset_eV": -2.23, "work_of_separation_J_per_m2": 0.54, "shortest_distance_across_A": 2.01, "interface_dipole_eV": 1.72, "alignment": "staggered (type II), with the lower conduction edge in BAsO₄ and the higher valence edge in CaCN₂"}, "standard_errors": {"valence_offset_eV": 0.05, "conduction_offset_eV": 0.05, "interface_dipole_eV": 0.05}, "definitions": {"valence_offset_eV": "The film's valence edge less the substrate's.", "conduction_offset_eV": "The film's conduction edge less the substrate's.", "work_of_separation_J_per_m2": "The energy to part the interface into two relaxed slabs, with the film still strained.", "shortest_distance_across_A": "The shortest distance between an atom of the substrate and one of the film.", "interface_dipole_eV": "How far joining raises the film's levels against the substrate's, from where a common vacuum level puts them.", "standard_errors": "Rough allowances for tied endings, a field in a slab, charge in r²SCAN's bands or a semimetal's gap on the k-mesh. They aren't statistical, and leave out the method's own error."}, "search": ["the learned potential PET-MAD, with D3's dispersion, relaxed 32 placings, and has a work of separation of 0.60 J/m² for this one", "CaCN₂ ends, before relaxing and in one cell of its face, in N, CaC at 0.5 Å, N at 1.0 Å, N at 2.9 Å", "BAsO₄ ends, before relaxing and in one cell of its face, in O, O at 0.5 Å, BAs at 1.2 Å, O₂ at 2.1 Å (the cut goes through a plane of O₃, and leaves it partly filled, with O)"], "other_endings": [], "bonding": "shortest distance across 2.01 Å (As–N, the film's atom first); contacts within 1.17 times their covalent radii and 0.7 Å of both atoms' shortest: As–N 1.7 per nm² at 2.01 Å, O–Ca 5.1 per nm² at 2.31–2.59 Å", "structure": {"cell_A": [[3.667, 5.379, 0.0], [-7.334, 5.379, 0.0], [0.0, 0.0, 56.0]], "symbols": "N Ca C N N Ca C N N Ca C N N Ca C N N Ca C N N Ca C N N Ca C N N Ca C N N Ca C N N Ca C N N Ca C N N Ca C N N Ca C N N Ca C N N Ca C N N Ca C N N Ca C N N Ca C N N Ca C N N Ca C N N Ca C N O O B As O O O O B As O O O O B As O O O O B As O O O O B As O O O O B As O O O O B As O O O O B As O O O O B As O O O O B As O O O O B As O O O O B As O O O O B As O O O O B As O O O O B As O O O O B As O O O O B As O O O O B As O O", "substrate_atoms": 84, "positions_from_the_learned_potential_A": [[-1.83, 7.06, 7.61], [-3.66, 8.53, 8.06], [-1.83, 5.9, 7.98], [-5.5, 4.72, 8.37], [-3.67, 8.34, 10.46], [-5.5, 4.52, 10.88], [-3.67, 7.21, 10.92], [0.0, 6.07, 11.38], [-5.5, 4.2, 13.34], [-3.67, 5.76, 13.82], [-1.83, 8.45, 13.82], [-1.83, 7.32, 14.3], [-3.67, 5.45, 16.26], [-1.83, 7.01, 16.74], [-3.67, 9.7, 16.74], [-3.67, 3.19, 17.22], [-1.83, 6.7, 19.18], [-3.67, 8.26, 19.66], [-1.83, 5.57, 19.66], [-5.5, 4.44, 20.14], [-3.69, 7.9, 22.1], [-5.5, 4.08, 22.62], [-3.69, 6.78, 22.61], [-0.0, 5.68, 22.99], [-1.92, 9.19, 25.05], [-3.68, 5.3, 25.64], [-1.93, 8.06, 25.54], [-1.91, 6.94, 26.02], [-5.5, 7.06, 7.61], [0.0, 3.15, 8.06], [-5.5, 5.9, 7.98], [1.84, 4.72, 8.37], [-0.0, 2.97, 10.46], [1.84, 4.52, 10.88], [0.0, 1.83, 10.92], [-3.67, 6.07, 11.38], [1.83, 4.2, 13.34], [0.0, 0.38, 13.82], [1.83, 3.07, 13.82], [-5.5, 7.32, 14.3], [0.0, 0.07, 16.26], [-5.5, 7.01, 16.74], [-0.0, 4.32, 16.74], [-3.67, 8.57, 17.22], [-5.5, 6.7, 19.18], [0.0, 2.88, 19.66], [-5.5, 5.57, 19.66], [1.83, 4.44, 20.14], [-0.0, 2.56, 22.08], [1.83, 4.11, 22.64], [0.01, 1.42, 22.51], [-3.68, 5.66, 23.1], [1.83, 3.96, 25.17], [0.03, 0.16, 25.4], [-5.43, 8.13, 25.47], [-5.37, 6.95, 25.74], [-1.83, 1.68, 7.61], [-3.66, 3.15, 8.06], [1.84, 5.9, 7.98], [-1.83, 4.72, 8.37], [-3.67, 2.97, 10.46], [-1.83, 4.52, 10.88], [0.0, 7.21, 10.92], [0.0, 0.7, 11.38], [-1.83, 4.2, 13.34], [0.0, 5.76, 13.82], [-1.83, 3.07, 13.82], [-1.83, 1.94, 14.3], [0.0, 5.45, 16.26], [-1.83, 1.63, 16.74], [-3.67, 4.32, 16.74], [-0.0, 3.19, 17.22], [1.83, 6.7, 19.18], [-3.67, 2.88, 19.66], [1.83, 5.57, 19.66], [-1.83, 4.44, 20.14], [0.02, 7.94, 22.07], [-1.83, 4.14, 22.6], [0.01, 6.81, 22.53], [0.02, 0.27, 22.95], [-1.75, 4.04, 25.03], [0.01, 5.55, 25.46], [-1.79, 2.82, 25.21], [-1.85, 1.62, 25.33], [-6.46, 5.56, 48.39], [1.78, 5.21, 47.81], [0.8, 5.21, 46.85], [3.44, 5.15, 47.3], [-3.78, 8.88, 46.66], [0.74, 4.08, 46.04], [-0.5, 0.66, 45.84], [-5.54, 6.44, 45.59], [0.51, 0.99, 44.87], [-0.39, 3.7, 44.81], [0.13, 2.24, 44.17], [-6.61, 5.37, 43.8], [-4.18, 7.5, 43.55], [1.8, 5.11, 43.3], [0.54, 5.06, 42.56], [3.31, 5.05, 42.55], [-3.51, 8.98, 41.84], [0.71, 4.02, 41.54], [-0.49, 0.79, 41.28], [-5.53, 6.44, 41.02], [0.54, 1.03, 40.28], [-0.36, 3.71, 40.27], [0.15, 2.26, 39.56], [-6.63, 5.37, 39.26], [-4.16, 7.51, 39.0], [1.8, 5.09, 38.74], [0.54, 5.06, 38.0], [3.31, 5.05, 37.98], [-3.51, 8.98, 37.28], [0.71, 4.02, 36.98], [-0.49, 0.79, 36.72], [-5.53, 6.44, 36.46], [0.54, 1.03, 35.72], [-0.36, 3.71, 35.7], [0.15, 2.26, 35.0], [-6.63, 5.37, 34.69], [-4.16, 7.51, 34.44], [1.8, 5.09, 34.18], [0.54, 5.07, 33.46], [3.31, 5.04, 33.45], [-3.5, 8.98, 32.72], [0.72, 4.03, 32.4], [-0.5, 0.79, 32.18], [-5.53, 6.51, 31.89], [0.53, 1.03, 31.19], [-0.37, 3.68, 31.19], [0.13, 2.25, 30.44], [-6.64, 5.34, 30.2], [-4.07, 7.51, 29.9], [1.82, 4.77, 29.46], [0.6, 5.32, 29.19], [3.4, 5.16, 28.82], [-3.31, 9.02, 28.26], [-0.28, 0.87, 27.63], [-2.79, 2.87, 48.39], [-1.89, 7.9, 47.81], [-2.87, 7.9, 46.85], [-0.22, 7.84, 47.3], [-0.11, 6.2, 46.66], [-2.92, 6.77, 46.04], [-4.16, 3.35, 45.84], [-1.88, 3.76, 45.59], [-3.16, 3.68, 44.87], [-4.06, 6.39, 44.81], [-3.54, 4.93, 44.17], [-2.94, 2.68, 43.8], [-0.51, 4.81, 43.55], [-1.87, 7.8, 43.3], [-3.13, 7.75, 42.56], [-0.36, 7.74, 42.55], [0.15, 6.29, 41.84], [-2.96, 6.71, 41.54], [-4.16, 3.48, 41.28], [-1.86, 3.75, 41.02], [-3.13, 3.72, 40.28], [-4.02, 6.4, 40.27], [-3.51, 4.95, 39.56], [-2.96, 2.68, 39.26], [-0.49, 4.82, 39.0], [-1.86, 7.78, 38.74], [-3.13, 7.75, 38.0], [-0.36, 7.74, 37.98], [0.15, 6.29, 37.28], [-2.96, 6.71, 36.98], [-4.16, 3.48, 36.72], [-1.86, 3.75, 36.46], [-3.13, 3.72, 35.72], [-4.02, 6.4, 35.7], [-3.51, 4.95, 35.0], [-2.96, 2.68, 34.69], [-0.49, 4.82, 34.44], [-1.86, 7.78, 34.18], [-3.12, 7.76, 33.46], [-0.36, 7.73, 33.44], [0.18, 6.29, 32.72], [-2.92, 6.71, 32.4], [-4.2, 3.43, 32.13], [-1.9, 3.75, 31.86], [-3.18, 3.68, 31.13], [-4.01, 6.36, 31.19], [-3.55, 4.93, 30.43], [-3.02, 2.64, 30.1], [-0.47, 4.84, 29.9], [-1.81, 7.43, 29.27], [-3.04, 7.99, 29.13], [-0.23, 7.87, 28.65], [0.37, 6.27, 28.21], [-3.75, 3.65, 27.55]], "relaxed_positions_A": [[-1.83, 7.06, 7.61], [-3.66, 8.53, 8.06], [-1.83, 5.9, 7.98], [-5.5, 4.72, 8.37], [-3.67, 8.34, 10.46], [-5.5, 4.52, 10.88], [-3.67, 7.21, 10.92], [0.0, 6.07, 11.38], [-5.5, 4.2, 13.34], [-3.67, 5.76, 13.82], [-1.83, 8.45, 13.82], [-1.83, 7.32, 14.3], [-3.67, 5.45, 16.26], [-1.83, 7.01, 16.74], [-3.67, 9.7, 16.74], [-3.67, 3.19, 17.22], [-1.83, 6.7, 19.18], [-3.67, 8.26, 19.66], [-1.83, 5.57, 19.66], [-5.5, 4.44, 20.14], [-3.63, 7.93, 22.13], [-5.44, 4.14, 22.54], [-3.63, 6.82, 22.66], [0.06, 5.73, 22.97], [-1.89, 9.21, 25.01], [-3.58, 5.38, 25.72], [-1.72, 8.25, 25.72], [-1.53, 7.25, 26.45], [-5.5, 7.06, 7.61], [0.0, 3.15, 8.06], [-5.5, 5.9, 7.98], [1.84, 4.72, 8.37], [-0.0, 2.97, 10.46], [1.84, 4.52, 10.88], [0.0, 1.83, 10.92], [-3.67, 6.07, 11.38], [1.83, 4.2, 13.34], [0.0, 0.38, 13.82], [1.83, 3.07, 13.82], [-5.5, 7.32, 14.3], [0.0, 0.07, 16.26], [-5.5, 7.01, 16.74], [0.0, 4.32, 16.74], [-3.67, 8.57, 17.22], [-5.5, 6.7, 19.18], [0.0, 2.88, 19.66], [-5.5, 5.57, 19.66], [1.83, 4.44, 20.14], [0.04, 2.64, 22.1], [1.89, 4.15, 22.59], [0.07, 1.47, 22.47], [-3.63, 5.71, 23.18], [1.97, 4.05, 25.12], [0.1, 0.36, 25.27], [-5.29, 8.23, 25.42], [-5.23, 7.05, 25.71], [-1.83, 1.68, 7.61], [-3.66, 3.15, 8.06], [1.84, 5.9, 7.98], [-1.83, 4.72, 8.37], [-3.67, 2.97, 10.46], [-1.83, 4.52, 10.88], [0.0, 7.21, 10.92], [0.0, 0.7, 11.38], [-1.83, 4.2, 13.34], [0.0, 5.76, 13.82], [-1.83, 3.07, 13.82], [-1.83, 1.94, 14.3], [0.0, 5.45, 16.26], [-1.83, 1.63, 16.74], [-3.67, 4.32, 16.74], [0.0, 3.19, 17.22], [1.83, 6.7, 19.18], [-3.67, 2.88, 19.66], [1.83, 5.57, 19.66], [-1.83, 4.44, 20.14], [0.06, 8.02, 22.1], [-1.78, 4.21, 22.6], [0.07, 6.87, 22.53], [0.1, 0.31, 22.86], [-1.63, 4.24, 25.09], [0.21, 5.63, 25.42], [-1.69, 3.01, 25.15], [-1.76, 1.8, 25.13], [-6.69, 5.47, 48.11], [1.54, 5.12, 47.53], [0.56, 5.11, 46.57], [3.21, 5.06, 47.03], [-4.01, 8.79, 46.38], [0.51, 3.99, 45.76], [-0.73, 0.56, 45.57], [-5.78, 6.35, 45.32], [0.28, 0.89, 44.6], [-0.62, 3.61, 44.54], [-0.1, 2.14, 43.9], [-6.84, 5.28, 43.53], [-4.41, 7.4, 43.28], [1.56, 5.01, 43.02], [0.31, 4.97, 42.29], [3.08, 4.96, 42.27], [-3.75, 8.89, 41.57], [0.47, 3.93, 41.26], [-0.72, 0.69, 41.01], [-5.76, 6.34, 40.75], [0.31, 0.94, 40.0], [-0.59, 3.61, 39.99], [-0.08, 2.16, 39.29], [-6.86, 5.27, 38.98], [-4.39, 7.42, 38.73], [1.57, 5.0, 38.47], [0.31, 4.97, 37.72], [3.08, 4.96, 37.71], [-3.75, 8.89, 37.0], [0.47, 3.93, 36.7], [-0.72, 0.69, 36.45], [-5.76, 6.34, 36.18], [0.31, 0.94, 35.44], [-0.59, 3.61, 35.43], [-0.08, 2.16, 34.72], [-6.86, 5.27, 34.42], [-4.39, 7.42, 34.17], [1.57, 5.0, 33.9], [0.31, 4.98, 33.17], [3.08, 4.95, 33.16], [-3.73, 8.89, 32.46], [0.46, 3.93, 32.15], [-0.72, 0.73, 31.93], [-5.74, 6.41, 31.68], [0.33, 0.95, 30.95], [-0.61, 3.59, 30.89], [-0.04, 2.17, 30.19], [-6.84, 5.24, 29.99], [-4.33, 7.44, 29.7], [1.63, 4.72, 29.27], [0.42, 5.3, 28.97], [3.19, 5.07, 28.61], [-3.55, 8.94, 28.05], [-0.42, 0.82, 27.47], [-3.02, 2.78, 48.11], [-2.12, 7.81, 47.53], [-3.1, 7.8, 46.57], [-0.46, 7.75, 47.03], [-0.35, 6.1, 46.38], [-3.16, 6.68, 45.76], [-4.4, 3.25, 45.57], [-2.11, 3.66, 45.32], [-3.39, 3.58, 44.6], [-4.29, 6.3, 44.54], [-3.77, 4.83, 43.9], [-3.17, 2.59, 43.53], [-0.74, 4.72, 43.28], [-2.1, 7.7, 43.02], [-3.36, 7.66, 42.29], [-0.59, 7.65, 42.27], [-0.08, 6.2, 41.57], [-3.19, 6.62, 41.26], [-4.39, 3.38, 41.01], [-2.1, 3.65, 40.75], [-3.36, 3.63, 40.0], [-4.26, 6.3, 39.99], [-3.75, 4.85, 39.29], [-3.19, 2.59, 38.98], [-0.72, 4.73, 38.73], [-2.1, 7.69, 38.47], [-3.36, 7.66, 37.72], [-0.59, 7.65, 37.71], [-0.08, 6.2, 37.0], [-3.19, 6.62, 36.7], [-4.39, 3.38, 36.45], [-2.1, 3.65, 36.18], [-3.36, 3.63, 35.44], [-4.26, 6.3, 35.43], [-3.75, 4.85, 34.72], [-3.19, 2.59, 34.42], [-0.72, 4.73, 34.17], [-2.1, 7.69, 33.9], [-3.35, 7.66, 33.17], [-0.59, 7.66, 33.14], [-0.05, 6.21, 32.46], [-3.14, 6.61, 32.15], [-4.44, 3.33, 31.83], [-2.16, 3.58, 31.51], [-3.45, 3.51, 30.73], [-4.24, 6.25, 30.93], [-3.79, 4.85, 30.15], [-3.37, 2.53, 29.73], [-0.67, 4.8, 29.66], [-2.06, 7.36, 29.06], [-3.27, 7.9, 28.92], [-0.57, 7.79, 28.13], [0.24, 6.18, 27.95], [-3.75, 3.87, 27.52]], "largest_force_eV_per_A": 0.079}, "notes_on_the_results": {"warnings": ["The slab of BAsO₄ carries a field, by which its levels are put 0.35 eV lower at the interface than in its middle. The values are less sure for that.", "BAsO₄'s bare levels, and so the dipole, are those of its partly filled plane, and may be far from a real surface's. So may the line-up, where the crystals hardly bond."]}, "run_times": ["structure search with the learned potential PET-MAD and D3 (192 atoms): 593 s on 16 vCPUs (Intel Xeon).", "r²SCAN+rVV10 potentials and edges of a bulk crystal in our DFT code, 2 runs (4 to 6 atoms): 5 s each on 16 vCPUs (AMD EPYC).", "HSE06 band edges of a bulk crystal in our DFT code, 2 runs (4 to 6 atoms): 8 to 12 s each on 16 vCPUs (Intel Xeon).", "r²SCAN+rVV10 relaxation of a slab in our DFT code, 3 runs (84 to 192 atoms): 89 to 1,280 s each on 16 vCPUs (AMD EPYC, Intel Xeon).", "r²SCAN+rVV10 single point of a slab in our DFT code, 3 runs (84 to 192 atoms): 26 to 220 s each on 16 vCPUs (AMD EPYC)."]}